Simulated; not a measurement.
{"series": "Adsorption of MeOH on the hydroxylated (100) faces of Si and Ge", "what_changes": "the share of Ge", "about": "These values are gathered from the members' own records, and the series may have further members that aren't given here. A pair of members is compared in the methods that have both. The methods disagree on it if two put it in opposite orders, each by more than any stated margin, and it's otherwise too close to tell if one is within that margin. Signs are counted likewise. A percentage is null where the mean size is within the margin. Agreement between methods doesn't show that they're right.", "quantities": [{"quantity": "adsorption energy, in eV", "methods_and_checks": ["Plane-wave PAW DFT, with one adsorbate in a periodic slab's cell. A learned potential proposed the poses, r²SCAN+rVV10 relaxed the best, and the other functionals took its lowest structure, which they relaxed again on metals and left as it was elsewhere, so another form may be lower in them. Each value is for the lowest structure found in which the adsorbate stays whole, counted from the clean slab and the free adsorbate, and is negative for binding. A member that reacted in every start, or in effect in its lowest structure, is missing. Reactions weren't searched for and no barrier was calculated, so a member with no remark on a lower product may be only metastable too. Members can also differ in their cell, as each one's coverage shows, and unlike surfaces in their slab's thickness and in how fully they're ended."], "members": [{"member": "Si(100)-(2×1), with one OH and one H on each dimer, and every OH on the same side of the row", "note": "0.8 per nm²; hydrogen-bonded; counted from a metastable form of the clean slab; its class is unchecked against measurements", "r²SCAN+rVV10": -0.76, "rev-vdW-DF2": -0.74, "RPBE-D3": -0.65, "HSE06-D3": -0.74, "ωB97M-V": -0.72}, {"member": "Si₀.₅Ge₀.₅(100), with OH on each dimer's Si and H on its Ge, on alternate sides of the row", "note": "0.8 per nm²; hydrogen-bonded; its class is unchecked against measurements", "r²SCAN+rVV10": -0.71, "rev-vdW-DF2": -0.69, "RPBE-D3": -0.61, "HSE06-D3": -0.7, "ωB97M-V": -0.69}, {"member": "Ge(100)-(2×1), with one OH and one H on each dimer, and every OH on the same side of the row", "note": "0.8 per nm²; hydrogen-bonded; its class is unchecked against measurements", "r²SCAN+rVV10": -0.78, "rev-vdW-DF2": -0.74, "RPBE-D3": -0.65, "HSE06-D3": -0.75, "ωB97M-V": -0.73}], "agreement": {"margin": 0.05, "all methods": {"on_each_member's_sign": {"agree": 3, "disagree": 0}, "on_each_pair's_order": {"agree": 0, "disagree": 0, "too_close_to_tell": 3}}, "rev-vdW-DF2 against r²SCAN+rVV10": {"on_each_member's_sign": {"agree": 3, "disagree": 0}, "on_each_pair's_order": {"agree": 0, "disagree": 0, "too_close_to_tell": 3}, "mean_difference": 0.0267, "mean_absolute_difference_as_percent_of_the_mean_size": 3.6, "mean_absolute_difference_in_changes_between_members_as_percent_of_their_mean_size": null}, "RPBE-D3 against r²SCAN+rVV10": {"on_each_member's_sign": {"agree": 3, "disagree": 0}, "on_each_pair's_order": {"agree": 0, "disagree": 0, "too_close_to_tell": 3}, "mean_difference": 0.113, "mean_absolute_difference_as_percent_of_the_mean_size": 15.1, "mean_absolute_difference_in_changes_between_members_as_percent_of_their_mean_size": null}, "HSE06-D3 against r²SCAN+rVV10": {"on_each_member's_sign": {"agree": 3, "disagree": 0}, "on_each_pair's_order": {"agree": 0, "disagree": 0, "too_close_to_tell": 3}, "mean_difference": 0.02, "mean_absolute_difference_as_percent_of_the_mean_size": 2.7, "mean_absolute_difference_in_changes_between_members_as_percent_of_their_mean_size": null}, "ωB97M-V against r²SCAN+rVV10": {"on_each_member's_sign": {"agree": 3, "disagree": 0}, "on_each_pair's_order": {"agree": 0, "disagree": 0, "too_close_to_tell": 3}, "mean_difference": 0.0367, "mean_absolute_difference_as_percent_of_the_mean_size": 4.9, "mean_absolute_difference_in_changes_between_members_as_percent_of_their_mean_size": null}}}]}